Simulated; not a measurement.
{"formula": "TlRa2LaCu2O7", "space_group": "Pmm2", "property": "effective masses", "method": {"name": "r²SCAN without spin–orbit coupling or phonons, as the bare bands' conductivity masses, averaged over each edge's carriers at 300 K", "program": "The DFT code and BoltzTraP2 26.3.1", "known_error": "We have no test on magnets, whose masses depend strongly on the functional."}, "notes": ["A carrier's mass is the harmonic mean over directions.", "The distance to the next band is the least at one k-point, among the states within 0.1 eV of the edge.", "The moments are held in their order, which a real crystal may have lost at 300 K. Another order, even of nearly the same energy, can halve or double a heavy mass.", "Values are capped at 50 mₑ. A heavier mass is only rough, and the interpolation's noise can make it far too light.", "The remaining notes are on the crystal's structure and ground state.", "Nearly all the compounds of Ra from which the hull is built are copies of like elements' compounds, so a missing competing phase is likelier than usual.", "r²SCAN can choose the wrong magnetic order, or give one to a crystal that really has none."], "caution": "Some of these results are doubtful; see the notes after them.", "values": {"electron_mass_mₑ": 0.92, "electron_masses_by_direction_mₑ": {"along a": 0.59, "along c": 0.64, "along b": "over 50"}, "electron_density_of_states_mass_mₑ": 2.3, "effective_density_of_conduction_states_at_300_K_per_cm3": 9e+19, "distance_to_the_next_conduction_band_of_its_spin_eV": 0.0, "hole_mass_mₑ": 0.58, "hole_masses_by_direction_mₑ": {"along c": 0.38, "along a": 0.39, "along b": "over 50"}, "hole_density_of_states_mass_mₑ": 2.9, "effective_density_of_valence_states_at_300_K_per_cm3": 1.3e+20, "distance_to_the_next_valence_band_of_its_spin_eV": 0.0}, "structure": {"cell": {"a": 3.928, "b": 13.079, "c": 3.96}, "sites": [["Tl", "1a", 0, 0, 0], ["Ra", "2h", 0.5, 0.2034, 0.4374], ["La", "1d", 0.5, 0.5, 0.4383], ["Cu", "2g", 0, 0.3683, 0.9377], ["O", "1c", 0.5, 0, 0.3103], ["O", "2g", 0, 0.1596, 0.9206], ["O", "2g", 0, 0.3798, 0.4377], ["O", "2h", 0.5, 0.3805, 0.9389]], "relaxed_in": "r²SCAN", "starting_structure": "a guess, made by putting other elements into another crystal's structure, with its cell estimated from like compounds, by learned potentials and a fit to DFT's volumes"}, "ground_state": {"method": "r²SCAN", "program": "dft", "energy_above_hull_meV_per_atom": 0, "magnetic_order": "antiferromagnetic"}, "notes_on_the_results": {"notes": ["Electrons: 0.59 mₑ along a, 0.64 along c and 2100 along b, with a harmonic mean of 0.92. Their density-of-states mass, with all bands and valleys, is 2.34 mₑ. Two bands of one spin meet at the edge, to within 5 meV.", "Holes: 0.38 mₑ along c, 0.39 along a and over 2200 along b, with a harmonic mean of 0.58. Their density-of-states mass, with all bands and valleys, is 2.94 mₑ. At the edge's own wavevector, the next band of its spin lies 0.02 eV lower. Among the states within 0.1 eV of the edge, that vertical distance falls to zero.", "The gap of these bands, 0.34 eV, is well under HSE06's, 2.26, but HSE06 can overstate the gaps of such compounds, so either may be the nearer.", "The magnetic cell is twice as large as the crystal's primitive cell. That folds the bands, so the next band can be the same one, brought from another wavevector.", "The remaining notes are on the crystal's structure and ground state.", "The ground state's band edges weren't searched for again with spin–orbit coupling, so its gap with that may be too wide.", "Without a U, the gap in r²SCAN of a compound with moments on an open d shell can be several times too narrow."]}, "run_times": {"this_property": ["r²SCAN single point with band energies, 7 runs (26 atoms, 100 k-points, spin-polarised): from 93 s (bands at 2 k-points) to 20 min (bands at 320 k-points) on 16 vCPUs (Intel Xeon), summing to 69 min.", "BoltzTraP2, band interpolation and Boltzmann transport (26 atoms, 16 bands, 686 irreducible k-points): 22 s on 4 vCPUs (AMD EPYC).", "Together these used 18 vCPU-hours."]}}